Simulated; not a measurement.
{"material": "I4₁/a CaWO₄(001) on P2₁/c Sr₂B₂O₅(001)", "family": "junctions of semiconductors and insulators", "design": {"substrate": "Sr2B2O5", "film": "CaWO4", "fit": 1}, "method": "One abrupt interface between two stoichiometric slabs in vacuum, at 0 K, with the film strained to the substrate. Indices are on the axes of each space group's standard setting. Each crystal was relaxed beforehand in r²SCAN+rVV10 in VASP. The learned potential PET-MAD ranked its faces and endings, and with D3 chose the arrangement, and but for magnetic metals and some other magnets set the film's thinning and inner displacements and each slab's far face, which DFT holds as they are. r²SCAN+rVV10 in our DFT code (PAW, 480 eV, dipole correction) relaxed up to 6 Å on each side of the interface, and the same atoms of each slab alone, for up to three pairs of endings. The values are those of the pair with the highest work of separation less the cost of its two cuts, which is the potential's less what the bare slabs gain in DFT. Band edges are those of the unstrained bulk crystals in HSE06, plus any spin–orbit shift from r²SCAN in VASP, lined up by the atoms' potentials in each slab's middle, and followed to the interface along any field there.", "check_against_measurements": {"summary": "The valence offsets were compared with published measurements on 103 pairs, whatever face was measured, and the conduction offsets on 40, many of them derived from measured gaps. They were 0.91 and 0.93 eV off (root mean square). Half of the valence offsets were within 0.38 eV, but 19 missed by over 1 eV, and the worst by 3.9 eV. Sorted afterwards, those with a face that is said to be made neutral by a partly filled plane, or with a warning of a field, did no better than predicting no change, and those with a gap of over 6 eV were about 1.2 eV off. The work and the dipole are unchecked. About a fifth of the library was added after this comparison: most of its magnets, ordered alloys and semimetals, every crystal of over 24 atoms, and those with Pr, Nd or a noble gas.", "properties": {"valence offset": {"bar": "missed, with a mean error in a change of 0.92 eV, against a bar of 0.35 and 1.76 for predicting no change", "least_change_taken_as_resolved": "0.95 eV"}, "conduction offset": {"bar": "missed, with a mean error in a change of 0.70 eV, against a bar of 0.35 and 1.42 for predicting no change", "least_change_taken_as_resolved": "0.95 eV"}}}, "known_limit": "Our DFT code often warns that a k-mesh, which is shifted off Γ, lacks the crystal's symmetry. For 107 bulk crystals with that warning, the HSE06 gaps were within 0.1 eV of VASP's. Its effect on the slabs is untested.", "warnings": ["Only those faces of Sr₂B₂O₅ that have small cells were tried, so it may have one of lower energy.", "Nothing tests how far the two crystals would react in time, or whether this interface could be grown. Other faces, endings or oxygen contents can give very different values."], "caution": "Some of these results are doubtful; see the notes after them.", "substrate": {"formula": "Sr2B2O5", "space_group": "P2_1/c", "lattice_lengths_A": [7.723, 5.335, 11.824], "face": "(001)", "cells_in_the_ending": 1, "outer_planes_before_relaxing": "SrO₂, SrO at 0.4 Å, B₂O at 1.0 Å, O₂ at 2.0 Å", "on_the_relaxed_bare_face": "each element's outermost atom lies at a depth of 0.0 Å for O, 0.3 Å for Sr and 0.9 Å for B", "hse06_gap_eV": 6.17, "r2scan_rvv10_gap_without_spin_orbit_coupling_eV": 4.93, "spin_orbit_coupling_included": true, "bare_ionisation_energy_eV": 6.19, "bare_electron_affinity_eV": 0.02}, "film": {"formula": "CaWO4", "space_group": "I4_1/a", "lattice_lengths_A": [5.222, 5.222, 11.258], "face": "(001)", "cells_in_the_ending": 1, "outer_planes_before_relaxing": "O₂, CaW at 1.0 Å, O₂ at 2.0 Å, O₂ at 2.8 Å", "on_the_relaxed_bare_face": "each element's outermost atom lies at a depth of 0.0 Å for O, 1.0 Å for W and 1.0 Å for Ca", "note": "The lattice lengths are the unstrained crystal's, and the bare levels the strained film's.", "hse06_gap_eV": 5.58, "r2scan_rvv10_gap_without_spin_orbit_coupling_eV": 4.54, "spin_orbit_coupling_included": true, "bare_ionisation_energy_eV": 8.6, "bare_electron_affinity_eV": 3.02}, "fit": "3 cells of CaWO₄(001) on 2 of Sr₂B₂O₅(001), with [100] along [010], in 82.4 Å² and 270 atoms; the film is strained by +2.2% and −1.4% in the plane and +0.1% along its normal", "values": {"valence_offset_eV": -1.18, "conduction_offset_eV": -1.77, "work_of_separation_J_per_m2": 0.78, "shortest_distance_across_A": 2.21, "interface_dipole_eV": 1.23, "alignment": "staggered (type II), with the lower conduction edge in CaWO₄ and the higher valence edge in Sr₂B₂O₅"}, "standard_errors": {}, "definitions": {"valence_offset_eV": "The film's valence edge less the substrate's.", "conduction_offset_eV": "The film's conduction edge less the substrate's.", "work_of_separation_J_per_m2": "The energy to part the interface into two relaxed slabs, with the film still strained.", "shortest_distance_across_A": "The shortest distance between an atom of the substrate and one of the film.", "interface_dipole_eV": "How far joining raises the film's levels against the substrate's, from where a common vacuum level puts them."}, "search": ["the learned potential PET-MAD, with D3's dispersion, relaxed 32 placings, and has a work of separation of 0.79 J/m² for this one", "Sr₂B₂O₅ ends, before relaxing and in one cell of its face, in SrO₂, SrO at 0.4 Å, B₂O at 1.0 Å, O₂ at 2.0 Å", "CaWO₄ ends, before relaxing and in one cell of its face, in O₂, CaW at 1.0 Å, O₂ at 2.0 Å, O₂ at 2.8 Å"], "other_endings": [], "bonding": "shortest distance across 2.21 Å (Ca–O, the film's atom first); contacts within 1.17 times their covalent radii and 0.7 Å of both atoms' shortest: Ca–O 4.9 per nm² at 2.21–2.67 Å, O–Sr 8.5 per nm² at 2.48–2.84 Å, Ca–B 1.2 per nm² at 2.92 Å", "structure": {"cell_A": [[5.335, 0.0, 0.0], [0.0, 15.445, 0.0], [0.0, 0.0, 56.0]], "symbols": "O Sr O O Sr B B O O O O B B Sr O O Sr O O Sr O O Sr B B O O O O B B Sr O O Sr O O Sr O O Sr B B O O O O B B Sr O O Sr O O Sr O O Sr B B O O O O B B Sr O O Sr O O Sr O O Sr B B O O O O B B Sr O O Sr O O Sr O O Sr B B O O O O B B Sr O O Sr O O Sr O O Sr B B O O O O B B Sr O O Sr O O Sr O O Sr B B O O O O B B Sr O O Sr O O O Ca W O O O O Ca W O O O O Ca W O O O O Ca W O O O O Ca W O O O O Ca W O O O O Ca W O O O O Ca W O O O O Ca W O O O O Ca W O O O O Ca W O O O O Ca W O O O O Ca W O O O O Ca W O O O O Ca W O O O O Ca W O O O O Ca W O O O O Ca W O O O O Ca W O O O O Ca W O O O O Ca W O O", "substrate_atoms": 144, "positions_from_the_learned_potential_A": [[4.66, 6.99, 6.93], [3.1, 1.36, 7.2], [4.44, 3.32, 7.39], [1.51, 3.15, 7.22], [2.91, 5.23, 7.45], [0.36, 3.57, 7.78], [0.14, 7.44, 7.9], [1.49, 7.33, 8.02], [4.73, 0.46, 8.91], [0.6, 4.43, 8.93], [3.78, 5.24, 9.76], [5.13, 5.14, 9.88], [4.94, 1.27, 10.05], [2.41, 7.31, 10.48], [3.79, 1.73, 10.61], [0.82, 1.46, 10.62], [2.19, 3.53, 10.82], [0.54, 5.65, 10.91], [3.18, 7.28, 12.83], [4.85, 1.72, 12.93], [3.49, 3.8, 13.08], [1.13, 3.5, 13.16], [5.09, 5.65, 13.26], [2.3, 3.96, 13.7], [2.42, 0.1, 13.83], [1.07, 0.01, 13.97], [3.22, 0.87, 14.75], [2.12, 4.72, 14.88], [4.26, 5.58, 15.67], [2.92, 5.49, 15.81], [3.04, 1.63, 15.94], [0.24, 7.67, 16.37], [4.2, 2.08, 16.48], [1.85, 1.79, 16.55], [0.48, 3.87, 16.71], [2.16, 6.03, 16.8], [4.83, 7.64, 18.74], [3.15, 2.08, 18.83], [4.52, 4.15, 18.98], [1.54, 3.86, 19.06], [2.91, 6.0, 19.16], [0.37, 4.31, 19.6], [0.25, 0.46, 19.73], [1.6, 0.37, 19.87], [4.78, 1.22, 20.65], [0.55, 5.08, 20.78], [3.74, 5.93, 21.57], [5.09, 5.84, 21.71], [4.96, 1.99, 21.84], [2.43, 0.3, 22.28], [3.8, 2.44, 22.38], [0.82, 2.15, 22.46], [2.19, 4.23, 22.61], [0.51, 6.38, 22.7], [2.89, 15.09, 24.5], [4.97, 2.52, 24.85], [3.49, 4.54, 24.83], [1.15, 4.38, 24.99], [5.06, 6.38, 25.02], [2.35, 4.72, 25.54], [2.34, 0.44, 25.44], [1.0, 0.58, 25.65], [3.28, 1.16, 26.21], [2.3, 5.35, 26.81], [4.5, 6.11, 27.39], [3.34, 5.52, 27.79], [3.19, 2.2, 27.23], [0.46, 0.63, 28.03], [4.43, 2.73, 27.39], [2.04, 2.46, 27.82], [0.6, 4.33, 28.41], [3.1, 5.1, 29.04], [4.66, 14.72, 6.93], [3.1, 9.08, 7.2], [4.44, 11.05, 7.39], [1.51, 10.87, 7.22], [2.91, 12.95, 7.45], [0.36, 11.29, 7.78], [0.14, 15.16, 7.9], [1.49, 15.05, 8.02], [4.73, 8.19, 8.91], [0.6, 12.16, 8.93], [3.78, 12.96, 9.76], [5.13, 12.86, 9.88], [4.94, 8.99, 10.05], [2.41, 15.03, 10.48], [3.79, 9.45, 10.61], [0.82, 9.18, 10.62], [2.19, 11.25, 10.82], [0.54, 13.37, 10.91], [3.18, 15.01, 12.83], [4.85, 9.44, 12.93], [3.49, 11.52, 13.08], [1.13, 11.23, 13.16], [5.09, 13.37, 13.26], [2.3, 11.68, 13.7], [2.42, 7.82, 13.83], [1.07, 7.73, 13.97], [3.22, 8.59, 14.75], [2.12, 12.44, 14.88], [4.26, 13.3, 15.67], [2.92, 13.21, 15.81], [3.04, 9.35, 15.94], [0.24, 15.39, 16.37], [4.2, 9.81, 16.48], [1.85, 9.52, 16.55], [0.48, 11.59, 16.71], [2.16, 13.75, 16.8], [4.83, 15.36, 18.74], [3.15, 9.8, 18.83], [4.52, 11.87, 18.98], [1.54, 11.58, 19.06], [2.91, 13.72, 19.16], [0.37, 12.04, 19.6], [0.25, 8.18, 19.73], [1.6, 8.09, 19.87], [4.78, 8.95, 20.65], [0.55, 12.8, 20.78], [3.74, 13.66, 21.57], [5.09, 13.57, 21.71], [4.96, 9.71, 21.84], [2.43, 8.02, 22.28], [3.8, 10.16, 22.38], [0.82, 9.87, 22.46], [2.19, 11.95, 22.61], [0.51, 14.11, 22.7], [3.18, 8.1, 24.67], [4.87, 10.1, 24.72], [3.48, 12.07, 24.94], [1.12, 11.91, 25.12], [5.03, 14.02, 25.01], [2.33, 12.32, 25.59], [2.44, 8.54, 25.72], [1.09, 8.43, 25.84], [3.24, 9.22, 26.72], [2.25, 13.04, 26.81], [4.37, 13.99, 27.47], [3.05, 13.85, 27.72], [2.98, 9.89, 27.97], [0.04, 8.27, 28.1], [4.08, 10.42, 28.56], [1.77, 9.87, 28.56], [0.46, 12.14, 28.24], [2.33, 14.37, 28.75], [3.86, 0.67, 49.07], [2.06, 3.53, 49.07], [0.3, 2.1, 48.07], [2.96, 4.67, 48.08], [1.66, 0.44, 47.18], [4.27, 3.76, 47.19], [4.23, 1.23, 46.29], [1.7, 2.97, 46.29], [0.3, 4.67, 45.35], [2.96, 2.1, 45.36], [2.15, 0.86, 44.36], [3.78, 3.33, 44.36], [1.12, 3.33, 43.5], [4.81, 0.86, 43.49], [2.96, 4.67, 42.5], [0.29, 2.1, 42.5], [4.34, 2.87, 41.52], [1.58, 1.33, 41.51], [1.58, 3.9, 40.67], [4.34, 0.3, 40.67], [2.96, 2.1, 39.68], [0.29, 4.67, 39.69], [4.81, 3.43, 38.69], [1.12, 0.75, 38.69], [3.79, 0.76, 37.87], [2.15, 3.43, 37.86], [0.29, 2.1, 36.87], [2.96, 4.67, 36.86], [1.68, 0.29, 35.88], [4.25, 3.9, 35.88], [4.18, 1.3, 35.01], [1.73, 2.91, 34.98], [0.33, 4.7, 34.04], [2.97, 2.1, 33.98], [2.02, 0.89, 33.05], [3.93, 3.31, 33.05], [1.32, 3.37, 32.24], [4.62, 0.79, 32.26], [3.09, 4.64, 31.21], [0.34, 2.04, 31.47], [4.66, 2.94, 30.35], [1.38, 1.11, 30.39], [3.86, 10.97, 49.07], [2.06, 13.83, 49.07], [0.3, 12.39, 48.07], [2.96, 14.97, 48.08], [1.66, 10.74, 47.18], [4.27, 14.05, 47.19], [4.23, 11.53, 46.29], [1.7, 13.27, 46.29], [0.3, 14.97, 45.35], [2.96, 12.39, 45.36], [2.15, 11.16, 44.36], [3.78, 13.63, 44.36], [1.12, 13.63, 43.5], [4.81, 11.16, 43.49], [2.96, 14.97, 42.5], [0.29, 12.4, 42.5], [4.34, 13.17, 41.52], [1.58, 11.63, 41.51], [1.58, 14.2, 40.67], [4.34, 10.59, 40.67], [2.96, 12.39, 39.68], [0.29, 14.97, 39.69], [4.81, 13.73, 38.69], [1.12, 11.05, 38.69], [3.79, 11.05, 37.87], [2.15, 13.73, 37.86], [0.29, 12.39, 36.87], [2.96, 14.97, 36.86], [1.68, 10.59, 35.88], [4.25, 14.2, 35.88], [4.21, 11.59, 34.99], [1.74, 13.2, 35.05], [0.26, 15.0, 34.11], [2.95, 12.39, 34.03], [2.04, 11.18, 33.08], [3.88, 13.56, 33.0], [1.21, 13.77, 32.41], [4.66, 11.09, 32.19], [2.87, 14.84, 31.06], [0.24, 12.51, 31.54], [4.58, 13.34, 30.33], [1.48, 11.84, 30.48], [3.86, 5.82, 49.07], [2.06, 8.68, 49.07], [0.3, 7.24, 48.07], [2.96, 9.82, 48.08], [1.66, 5.59, 47.18], [4.27, 8.91, 47.19], [4.23, 6.38, 46.29], [1.7, 8.12, 46.29], [0.3, 9.82, 45.35], [2.96, 7.25, 45.36], [2.15, 6.01, 44.36], [3.78, 8.48, 44.36], [1.12, 8.48, 43.5], [4.81, 6.01, 43.49], [2.96, 9.82, 42.5], [0.29, 7.25, 42.5], [4.34, 8.02, 41.52], [1.58, 6.48, 41.51], [1.58, 9.05, 40.67], [4.34, 5.45, 40.67], [2.96, 7.25, 39.68], [0.29, 9.82, 39.69], [4.81, 8.58, 38.69], [1.12, 5.9, 38.69], [3.79, 5.9, 37.87], [2.15, 8.58, 37.86], [0.29, 7.25, 36.87], [2.96, 9.82, 36.86], [1.68, 5.44, 35.88], [4.25, 9.05, 35.88], [4.22, 6.44, 35.01], [1.68, 8.04, 34.94], [0.28, 9.8, 34.01], [2.97, 7.23, 34.01], [2.14, 6.02, 32.99], [3.86, 8.44, 33.02], [1.13, 8.63, 32.04], [4.77, 5.94, 32.21], [2.85, 9.99, 30.93], [0.06, 7.37, 31.31], [4.13, 8.15, 30.34], [1.0, 6.66, 30.0]], "relaxed_positions_A": [[4.66, 6.99, 6.93], [3.1, 1.36, 7.2], [4.44, 3.32, 7.39], [1.51, 3.15, 7.22], [2.91, 5.23, 7.45], [0.36, 3.57, 7.78], [0.14, 7.44, 7.9], [1.49, 7.33, 8.02], [4.73, 0.46, 8.91], [0.6, 4.43, 8.93], [3.78, 5.24, 9.76], [5.13, 5.14, 9.88], [4.94, 1.27, 10.05], [2.41, 7.31, 10.48], [3.79, 1.73, 10.61], [0.82, 1.46, 10.62], [2.19, 3.53, 10.82], [0.54, 5.65, 10.91], [3.18, 7.28, 12.83], [4.85, 1.72, 12.93], [3.49, 3.8, 13.08], [1.13, 3.5, 13.16], [5.09, 5.65, 13.26], [2.3, 3.96, 13.7], [2.42, 0.1, 13.83], [1.07, 0.01, 13.97], [3.22, 0.87, 14.75], [2.12, 4.72, 14.88], [4.26, 5.58, 15.67], [2.92, 5.49, 15.81], [3.04, 1.63, 15.94], [0.24, 7.67, 16.37], [4.2, 2.08, 16.48], [1.85, 1.79, 16.55], [0.48, 3.87, 16.71], [2.16, 6.03, 16.8], [4.83, 7.64, 18.74], [3.15, 2.08, 18.83], [4.52, 4.15, 18.98], [1.54, 3.86, 19.06], [2.91, 6.0, 19.16], [0.37, 4.31, 19.6], [0.25, 0.46, 19.73], [1.6, 0.37, 19.87], [4.78, 1.22, 20.65], [0.55, 5.08, 20.78], [3.74, 5.93, 21.57], [5.09, 5.84, 21.71], [4.96, 1.99, 21.84], [2.43, 0.3, 22.28], [3.8, 2.44, 22.38], [0.82, 2.15, 22.46], [2.19, 4.23, 22.61], [0.51, 6.38, 22.7], [2.88, 15.08, 24.5], [4.96, 2.52, 24.83], [3.49, 4.54, 24.83], [1.15, 4.37, 25.01], [5.06, 6.38, 25.01], [2.35, 4.72, 25.54], [2.33, 0.44, 25.44], [0.99, 0.59, 25.64], [3.27, 1.17, 26.2], [2.31, 5.35, 26.82], [4.53, 6.1, 27.38], [3.36, 5.52, 27.79], [3.21, 2.18, 27.24], [0.48, 0.62, 28.03], [4.45, 2.71, 27.4], [2.06, 2.44, 27.86], [0.61, 4.31, 28.4], [3.13, 5.11, 29.05], [4.66, 14.72, 6.93], [3.1, 9.08, 7.2], [4.44, 11.05, 7.39], [1.51, 10.87, 7.22], [2.91, 12.95, 7.45], [0.36, 11.29, 7.78], [0.14, 15.16, 7.9], [1.49, 15.05, 8.02], [4.73, 8.19, 8.91], [0.6, 12.16, 8.93], [3.78, 12.96, 9.76], [5.13, 12.86, 9.88], [4.94, 8.99, 10.05], [2.41, 15.03, 10.48], [3.79, 9.45, 10.61], [0.82, 9.18, 10.62], [2.19, 11.25, 10.82], [0.54, 13.37, 10.91], [3.18, 15.01, 12.83], [4.85, 9.44, 12.93], [3.49, 11.52, 13.08], [1.13, 11.23, 13.16], [5.09, 13.37, 13.26], [2.3, 11.68, 13.7], [2.42, 7.82, 13.83], [1.07, 7.73, 13.97], [3.22, 8.59, 14.75], [2.12, 12.44, 14.88], [4.26, 13.3, 15.67], [2.92, 13.21, 15.81], [3.04, 9.35, 15.94], [0.24, 15.39, 16.37], [4.2, 9.81, 16.48], [1.85, 9.52, 16.55], [0.48, 11.59, 16.71], [2.16, 13.75, 16.8], [4.83, 15.36, 18.74], [3.15, 9.8, 18.83], [4.52, 11.87, 18.98], [1.54, 11.58, 19.06], [2.91, 13.72, 19.16], [0.37, 12.04, 19.6], [0.25, 8.18, 19.73], [1.6, 8.09, 19.87], [4.78, 8.95, 20.65], [0.55, 12.8, 20.78], [3.74, 13.66, 21.57], [5.09, 13.57, 21.71], [4.96, 9.71, 21.84], [2.43, 8.02, 22.28], [3.8, 10.16, 22.38], [0.82, 9.87, 22.46], [2.19, 11.95, 22.61], [0.51, 14.11, 22.7], [3.18, 8.09, 24.68], [4.85, 10.11, 24.72], [3.45, 12.08, 24.93], [1.1, 11.89, 25.23], [5.02, 14.02, 25.0], [2.33, 12.32, 25.63], [2.44, 8.54, 25.73], [1.09, 8.45, 25.86], [3.25, 9.21, 26.73], [2.29, 13.06, 26.85], [4.43, 13.98, 27.47], [3.1, 13.87, 27.73], [2.99, 9.87, 27.98], [0.06, 8.24, 28.11], [4.09, 10.4, 28.57], [1.79, 9.82, 28.59], [0.48, 12.1, 28.21], [2.4, 14.43, 28.75], [3.84, 0.67, 49.03], [2.04, 3.53, 49.03], [0.28, 2.09, 48.03], [2.95, 4.67, 48.04], [1.65, 0.44, 47.15], [4.25, 3.76, 47.16], [4.22, 1.23, 46.25], [1.69, 2.97, 46.25], [0.28, 4.67, 45.31], [2.95, 2.1, 45.32], [2.14, 0.86, 44.32], [3.77, 3.33, 44.33], [1.11, 3.33, 43.46], [4.8, 0.86, 43.45], [2.95, 4.67, 42.46], [0.28, 2.1, 42.46], [4.33, 2.87, 41.48], [1.57, 1.33, 41.48], [1.56, 3.9, 40.64], [4.33, 0.3, 40.63], [2.95, 2.1, 39.65], [0.28, 4.67, 39.65], [4.8, 3.43, 38.66], [1.11, 0.75, 38.65], [3.78, 0.75, 37.83], [2.13, 3.43, 37.82], [0.28, 2.1, 36.83], [2.95, 4.67, 36.83], [1.66, 0.29, 35.85], [4.23, 3.9, 35.84], [4.15, 1.28, 35.0], [1.74, 2.92, 34.99], [0.32, 4.69, 34.03], [2.95, 2.1, 33.96], [1.98, 0.9, 33.03], [3.93, 3.3, 33.04], [1.33, 3.36, 32.26], [4.58, 0.8, 32.27], [3.07, 4.64, 31.21], [0.33, 2.03, 31.49], [4.66, 2.94, 30.36], [1.35, 1.09, 30.4], [3.84, 10.97, 49.03], [2.04, 13.83, 49.03], [0.28, 12.39, 48.03], [2.95, 14.97, 48.04], [1.65, 10.74, 47.15], [4.25, 14.05, 47.16], [4.22, 11.52, 46.25], [1.69, 13.26, 46.25], [0.28, 14.97, 45.31], [2.95, 12.39, 45.32], [2.14, 11.15, 44.32], [3.77, 13.63, 44.33], [1.11, 13.62, 43.46], [4.8, 11.15, 43.45], [2.95, 14.97, 42.46], [0.28, 12.39, 42.46], [4.33, 13.16, 41.48], [1.57, 11.62, 41.48], [1.56, 14.19, 40.64], [4.33, 10.59, 40.63], [2.95, 12.39, 39.65], [0.28, 14.97, 39.65], [4.8, 13.73, 38.66], [1.11, 11.05, 38.65], [3.78, 11.05, 37.83], [2.13, 13.73, 37.82], [0.28, 12.39, 36.83], [2.95, 14.97, 36.83], [1.66, 10.59, 35.85], [4.23, 14.2, 35.84], [4.19, 11.58, 34.98], [1.74, 13.21, 35.05], [0.25, 15.0, 34.08], [2.93, 12.39, 34.0], [2.02, 11.18, 33.06], [3.88, 13.55, 32.98], [1.22, 13.74, 32.42], [4.66, 11.08, 32.17], [2.87, 14.83, 31.05], [0.24, 12.5, 31.52], [4.59, 13.34, 30.32], [1.49, 11.84, 30.46], [3.84, 5.82, 49.03], [2.04, 8.68, 49.03], [0.28, 7.24, 48.03], [2.95, 9.82, 48.04], [1.65, 5.59, 47.15], [4.25, 8.9, 47.16], [4.22, 6.38, 46.25], [1.69, 8.12, 46.25], [0.28, 9.82, 45.31], [2.95, 7.24, 45.32], [2.14, 6.01, 44.32], [3.77, 8.48, 44.33], [1.11, 8.48, 43.46], [4.8, 6.0, 43.45], [2.95, 9.82, 42.46], [0.28, 7.25, 42.46], [4.33, 8.02, 41.48], [1.57, 6.48, 41.48], [1.56, 9.05, 40.64], [4.33, 5.44, 40.63], [2.95, 7.24, 39.65], [0.28, 9.82, 39.65], [4.8, 8.58, 38.66], [1.11, 5.9, 38.65], [3.78, 5.9, 37.83], [2.13, 8.58, 37.82], [0.28, 7.24, 36.83], [2.95, 9.82, 36.83], [1.66, 5.44, 35.85], [4.23, 9.05, 35.84], [4.19, 6.42, 35.01], [1.69, 8.05, 34.93], [0.27, 9.8, 33.99], [2.96, 7.23, 33.98], [2.09, 6.03, 32.97], [3.86, 8.44, 33.01], [1.14, 8.61, 32.05], [4.72, 5.95, 32.25], [2.85, 9.98, 30.9], [0.07, 7.35, 31.33], [4.16, 8.14, 30.34], [1.01, 6.59, 30.04]], "largest_force_eV_per_A": 0.045}, "notes_on_the_results": {"warnings": ["The joined cell has rearranged, moving an atom of O in Sr₂B₂O₅ by 2.0 Å, and another search could end elsewhere."]}, "run_times": ["structure search with the learned potential PET-MAD and D3 (270 atoms): 1,046 s on 16 vCPUs (AMD EPYC).", "r²SCAN+rVV10 potentials and edges of a bulk crystal in our DFT code, 2 runs (12 to 36 atoms): 8 s each on 16 vCPUs (AMD EPYC, Intel Xeon).", "HSE06 band edges of a bulk crystal in our DFT code (36 atoms): 28 s on 60 vCPUs (AMD EPYC).", "HSE06 band edges of a bulk crystal in our DFT code (12 atoms): 14 s on 16 vCPUs (AMD EPYC).", "r²SCAN+rVV10 relaxation of a slab in our DFT code, 3 runs (126 to 270 atoms): 123 to 2,544 s each on 16 vCPUs (AMD EPYC).", "r²SCAN+rVV10 single point of a slab in our DFT code, 3 runs (126 to 270 atoms): 90 to 1,041 s each on 16 vCPUs (AMD EPYC)."]}